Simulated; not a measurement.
{"formula": "Ca6Ge5N2", "space_group": "Pmmn", "property": "orbital make-up of the electronic states", "method": {"name": "r²SCAN, with Löwdin's projections of the states", "program": "our DFT code", "known_error": "In our tests on 61 crystals, our DFT code and VASP agreed within 0.05 eV on a centre and 1 point on a share nine times in ten, but another choice of orbitals often changes a share by 10 to 60% of itself, and typically moves a centre by 0.1 eV, or by 0.3 for an early metal's d and 0.7 for a metal's p."}, "notes": ["Our DFT code projects the states on free atoms' orbitals, made orthogonal by Löwdin's method, and our own script averages over energy, so counts and shares are approximate.", "A shell's centre is the mean energy of the middle 80% of its filled states, over all its element's atoms, and its marks are the means around their 10% and 90% points. Its count includes its share of the bonds, so a formally empty shell has one too.", "What a shell has below the lowest energy that is counted, as in the 2s bands of N, O and F, is left out, so its count can be short.", "Energies are from the Fermi level, and states are counted down to −12 eV, or −17 for Ge 4s. A shell may have gaps between its marks, so its centre is a mean and needn't be a level. Weight in a distant band can pull a mark far out, and the centre too.", "Densities of states are of both spins, and are converged to about 5%, except beside narrow peaks and in dips. Those at the Fermi level are averaged over about 0.1 eV, so beside a steep edge they take in its tail.", "The rest of the states lies in shells that aren't named, such as most elements' outer s, or in no orbital, as between the atoms. Most metals' empty p shells aren't projected on, so their neighbours' counts and shares take in part of that weight.", "The empty d shell of Ca is projected on for the shares, and not for the counts.", "The d shell of Ca is wide enough to take in part of the neighbours' states, so its weight at the Fermi level can be too high."], "structure": {"origin_choice": 2, "cell": {"a": 3.844, "b": 17.056, "c": 8.586}, "sites": [["Ca", "2a", 0.25, 0.25, 0.2345], ["Ca", "2b", 0.25, 0.75, 0.1678], ["Ca", "4e", 0.25, 0.0657, 0.885], ["Ca", "4e", 0.25, 0.6098, 0.4579], ["Ge", "2a", 0.25, 0.25, 0.5697], ["Ge", "4e", 0.25, 0.0538, 0.2673], ["Ge", "4e", 0.25, 0.6211, 0.8611], ["N", "4e", 0.25, 0.1639, 0.7075]], "relaxed_in": "r²SCAN", "starting_structure": "a guess, made by putting other elements into another crystal's structure, and relaxing or resizing it with learned potentials"}, "values": {"filled_shells": {"Ge 4s": {"electrons_per_atom": 1.5, "centre_eV": -8.45, "lower_mark_eV": -11.5, "upper_mark_eV": -4.5}, "Ge 4p": {"electrons_per_atom": 3.3, "centre_eV": -2.59, "lower_mark_eV": -6.1, "upper_mark_eV": -0.9}, "N 2p": {"electrons_per_atom": 4.6, "centre_eV": -3.2, "lower_mark_eV": -5.3, "upper_mark_eV": -1.8}}, "states_at_the_fermi_level_per_eV_per_atom": 0.11, "mean_states_per_eV_per_atom_in_ranges_from_the_fermi_level": {"−1.5 to 0 eV": 0.28, "−0.3 to 0 eV": 0.11, "0 to 0.3 eV": 0.12, "0 to 1.5 eV": 0.31}, "shares_at_the_fermi_level_percent": {"Ge 4p": 48, "Ca 3d": 40, "N 2p": 7, "Ge 4s": 1, "the rest": 4}, "states_at_the_fermi_level_per_eV_per_atom_of_its_element": {"Ca 3d": 0.093, "Ge 4s": 0.003, "Ge 4p": 0.14, "N 2p": 0.049}}, "ground_state": {"method": "r²SCAN", "program": "our DFT code", "energy_above_hull_meV_per_atom": 10, "magnetic_order": "none"}, "notes_on_the_results": {"notes": ["Within 1.5 eV of the Fermi level the density of states, per eV and atom and averaged over about 0.1 eV, is highest (0.47) at the lower end of that range. Within 1.5 eV of the Fermi level it is lowest (0.11) at −0.05 eV."]}, "run_times": {"this_property": ["Our DFT code, r²SCAN single point with density of states, 2 runs (26 atoms, 108 k-points, 544-point k-mesh for the density of states): 73 s to 3.1 min each on 16 vCPUs.", "Of these, the runs added for the analysis of the shells (methods run: r²SCAN) used 49 vCPU-minutes.", "Of these, the runs added for the analysis of the Fermi level (methods run: r²SCAN) used 19 vCPU-minutes.", "A calculation may also rest on runs that weren't added for it."]}}